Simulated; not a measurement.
{"material": "R-3m Bi₂Te₃(0001) on R-3c Ga₂O₃(0001)", "family": "junctions of semiconductors and insulators", "design": {"substrate": "Ga2O3 R-3c", "film": "Bi2Te3", "fit": 1}, "method": "One abrupt interface between two stoichiometric slabs in vacuum, at 0 K, with the film strained to the substrate. Indices are on the axes of each space group's standard setting. Each crystal was relaxed beforehand in r²SCAN+rVV10 in VASP. The learned potential PET-MAD ranked its faces and endings, and with D3 chose the arrangement, and but for magnetic metals and some other magnets set the film's thinning and inner displacements and each slab's far face, which DFT holds as they are. r²SCAN+rVV10 in our DFT code (PAW, 480 eV, dipole correction) relaxed up to 6 Å on each side of the interface, and the same atoms of each slab alone, for up to three pairs of endings. The values are those of the pair with the highest work of separation less the cost of its two cuts, which is the potential's less what the bare slabs gain in DFT. Band edges are those of the unstrained bulk crystals in HSE06, plus any spin–orbit shift, lined up by the atoms' potentials in each slab's middle, and followed to the interface along any field there. The spin–orbit shifts of Bi₂Te₃ are HSE06's own, on that build. They're how far the whole zone's edges move, against the mean potential, when the coupling is turned on. The spin–orbit shifts of Ga₂O₃ are from r²SCAN in VASP.", "check_against_measurements": {"summary": "The valence offsets were compared with published measurements on 103 pairs, whatever face was measured, and the conduction offsets on 40, many of them derived from measured gaps. They were 0.91 and 0.93 eV off (root mean square). Half of the valence offsets were within 0.38 eV, but 19 missed by over 1 eV, and the worst by 3.9 eV. Sorted afterwards, those with a face that is said to be made neutral by a partly filled plane, or with a warning of a field, did no better than predicting no change, and those with a gap of over 6 eV were about 1.2 eV off. The work and the dipole are unchecked. About a fifth of the library was added after this comparison: most of its magnets, ordered alloys and semimetals, every crystal of over 24 atoms, and those with Pr, Nd or a noble gas.", "properties": {"valence offset": {"bar": "missed, with a mean error in a change of 0.92 eV, against a bar of 0.35 and 1.76 for predicting no change", "least_change_taken_as_resolved": "0.95 eV"}, "conduction offset": {"bar": "missed, with a mean error in a change of 0.70 eV, against a bar of 0.35 and 1.42 for predicting no change", "least_change_taken_as_resolved": "0.95 eV"}}}, "known_limit": "Our DFT code often warns that a k-mesh, which is shifted off Γ, lacks the crystal's symmetry. For 107 bulk crystals with that warning, the HSE06 gaps were within 0.1 eV of VASP's. Its effect on the slabs is untested.", "warnings": ["Nothing tests how far the two crystals would react in time, or whether this interface could be grown. Other faces, endings or oxygen contents can give very different values."], "caution": "Some of these results are doubtful; see the notes after them.", "substrate": {"formula": "Ga2O3", "space_group": "R-3c", "lattice_lengths_A": [4.985, 4.985, 13.421], "face": "(0001)", "cells_in_the_ending": 1, "outer_planes_before_relaxing": "Ga, O₃ at 0.8 Å, Ga at 1.6 Å, Ga at 2.2 Å", "on_the_relaxed_bare_face": "each element's outermost atom lies at a depth of 0.0 Å for Ga and 0.1 Å for O", "hse06_gap_eV": 4.63, "r2scan_rvv10_gap_without_spin_orbit_coupling_eV": 3.53, "spin_orbit_coupling_included": true, "bare_ionisation_energy_eV": 7.95, "bare_electron_affinity_eV": 3.31}, "film": {"formula": "Bi2Te3", "space_group": "R-3m", "lattice_lengths_A": [4.393, 4.393, 31.582], "face": "(0001)", "cells_in_the_ending": 1, "outer_planes_before_relaxing": "Te, Bi at 1.7 Å", "on_the_relaxed_bare_face": "each element's outermost atom lies at a depth of 0.0 Å for Te and 1.7 Å for Bi", "note": "The lattice lengths are the unstrained crystal's, and the bare levels the strained film's.", "hse06_gap_eV": 0.08, "r2scan_rvv10_gap_without_spin_orbit_coupling_eV": 0.72, "spin_orbit_coupling_included": true, "bare_ionisation_energy_eV": 5.23, "bare_electron_affinity_eV": 5.15}, "fit": "4 cells of Bi₂Te₃(0001) on 3 of Ga₂O₃(0001), with [11-20] along [10-10], in 64.6 Å² and 180 atoms; the film is strained by −1.7% and −1.7% in the plane and +2.0% along its normal", "values": {"valence_offset_eV": 2.06, "conduction_offset_eV": -2.49, "work_of_separation_J_per_m2": 0.4, "shortest_distance_across_A": 2.77, "interface_dipole_eV": -0.65, "alignment": "straddling (type I), with the lower conduction edge in Bi₂Te₃ and the higher valence edge in Bi₂Te₃"}, "standard_errors": {}, "definitions": {"valence_offset_eV": "The film's valence edge less the substrate's.", "conduction_offset_eV": "The film's conduction edge less the substrate's.", "work_of_separation_J_per_m2": "The energy to part the interface into two relaxed slabs, with the film still strained.", "shortest_distance_across_A": "The shortest distance between an atom of the substrate and one of the film.", "interface_dipole_eV": "How far joining raises the film's levels against the substrate's, from where a common vacuum level puts them."}, "search": ["the learned potential PET-MAD, with D3's dispersion, relaxed 32 placings, and has a work of separation of 0.39 J/m² for this one", "Ga₂O₃ ends, before relaxing and in one cell of its face, in Ga, O₃ at 0.8 Å, Ga at 1.6 Å, Ga at 2.2 Å", "Bi₂Te₃ ends, before relaxing and in one cell of its face, in Te, Bi at 1.7 Å"], "other_endings": [], "bonding": "shortest distance across 2.77 Å (Te–Ga, the film's atom first); contacts within 1.17 times their covalent radii and 0.7 Å of both atoms' shortest: Te–Ga 1.5 per nm² at 2.77 Å", "structure": {"cell_A": [[0.0, 8.635, 0.0], [-7.478, -4.318, 0.0], [0.0, 0.0, 61.44]], "symbols": "Ga O O O Ga Ga O O O Ga Ga O O O Ga Ga O O O Ga Ga O O O Ga Ga O O O Ga Ga O O O Ga Ga O O O Ga Ga O O O Ga Ga O O O Ga Ga O O O Ga Ga O O O Ga Ga O O O Ga Ga O O O Ga Ga O O O Ga Ga O O O Ga Ga O O O Ga Ga O O O Ga Ga O O O Ga Ga O O O Ga Ga O O O Ga Ga O O O Ga Ga O O O Ga Ga O O O Ga Te Bi Te Bi Te Te Bi Te Bi Te Te Bi Te Bi Te Te Bi Te Bi Te Te Bi Te Bi Te Te Bi Te Bi Te Te Bi Te Bi Te Te Bi Te Bi Te Te Bi Te Bi Te Te Bi Te Bi Te Te Bi Te Bi Te Te Bi Te Bi Te", "substrate_atoms": 120, "positions_from_the_learned_potential_A": [[-4.99, 2.88, 6.68], [-3.22, 2.94, 6.81], [-5.92, 4.38, 6.82], [-0.83, 1.32, 6.82], [-2.49, 1.44, 7.7], [-2.49, 4.32, 8.06], [-1.73, 2.78, 9.05], [-4.03, 1.43, 9.06], [-1.72, 0.11, 9.05], [-4.99, 2.88, 9.91], [-2.49, 1.44, 10.47], [-5.74, 1.57, 11.3], [-3.47, 2.88, 11.3], [-5.74, 4.19, 11.3], [-2.49, 4.32, 12.13], [-4.99, 2.88, 12.72], [-4.23, 1.31, 13.54], [-4.01, 4.32, 13.54], [-1.74, 3.01, 13.54], [-2.49, 1.44, 14.37], [-2.49, 4.32, 14.95], [-3.25, 0.13, 15.78], [-0.98, 1.44, 15.78], [-3.25, 2.75, 15.78], [-4.99, 2.88, 16.6], [-2.49, 1.44, 17.19], [-4.22, 4.19, 18.01], [-6.5, 2.88, 18.01], [-4.23, 1.56, 18.01], [-2.49, 4.31, 18.84], [-4.98, 2.88, 19.42], [-3.25, 2.98, 20.25], [-5.95, 4.33, 20.25], [-0.77, 1.34, 20.28], [-2.5, 1.45, 21.25], [-2.51, 4.31, 21.61], [-1.77, 2.82, 22.53], [-4.05, 1.39, 22.49], [-1.66, 0.13, 22.49], [-4.98, 2.88, 22.86], [-0.0, 2.88, 6.68], [-5.71, -1.38, 6.81], [-0.94, 4.38, 6.82], [-3.32, 5.63, 6.82], [-4.99, 5.76, 7.7], [-4.99, 0.0, 8.06], [-4.22, -1.54, 9.05], [-6.53, -2.88, 9.06], [-4.21, 4.42, 9.05], [-0.0, 2.88, 9.91], [-4.99, -2.88, 10.47], [-0.76, 1.57, 11.3], [-5.97, -1.44, 11.3], [-0.76, 4.19, 11.3], [-4.99, -0.0, 12.13], [-0.0, 2.88, 12.72], [-6.72, -3.01, 13.54], [-6.5, -0.0, 13.54], [-4.23, -1.31, 13.54], [-4.99, 5.76, 14.37], [-4.99, -0.0, 14.95], [-5.74, 4.45, 15.78], [-3.47, 5.76, 15.78], [-5.74, -1.57, 15.78], [-0.0, 2.88, 16.6], [-4.99, 5.76, 17.19], [-6.71, -0.13, 18.01], [-1.51, 2.88, 18.01], [-6.73, -2.75, 18.01], [-4.99, 0.0, 18.84], [-7.48, -1.44, 19.4], [-5.76, -1.34, 20.28], [-0.94, 4.32, 20.28], [-3.27, 5.66, 20.27], [-4.99, 5.75, 21.25], [-4.99, 0.02, 21.61], [-4.26, -1.5, 22.49], [-6.54, -2.95, 22.54], [-4.16, 4.44, 22.49], [-7.48, -1.44, 22.59], [-2.49, 7.2, 6.68], [-0.73, 7.26, 6.81], [-3.43, 0.06, 6.82], [-5.82, 1.32, 6.82], [-0.0, 5.76, 7.7], [-0.0, 0.0, 8.06], [-6.71, 2.78, 9.05], [-1.54, 5.75, 9.06], [-6.7, 0.11, 9.05], [-2.49, -1.44, 9.91], [-0.0, 5.76, 10.47], [-3.25, 5.89, 11.3], [-0.98, 7.2, 11.3], [-3.25, -0.13, 11.3], [-0.0, 8.64, 12.13], [-2.49, 7.2, 12.72], [-1.74, 5.63, 13.54], [-1.51, -0.0, 13.54], [-6.72, 3.01, 13.54], [-0.0, 5.76, 14.37], [-0.0, 8.64, 14.95], [-0.76, 4.45, 15.78], [-5.97, 1.44, 15.78], [-0.76, 7.07, 15.78], [-2.49, 7.2, 16.6], [-0.0, 5.76, 17.19], [-1.72, -0.13, 18.01], [-4.01, -1.43, 18.01], [-1.74, 5.88, 18.01], [-7.47, 4.32, 18.84], [-2.49, -1.44, 19.39], [-0.77, 7.3, 20.27], [-3.44, 0.0, 20.27], [-5.76, 1.32, 20.25], [-7.47, 1.44, 21.26], [-7.46, 4.31, 21.61], [-6.74, 2.81, 22.49], [-1.56, 5.69, 22.49], [-6.64, 0.13, 22.53], [-2.49, -1.44, 22.54], [-2.48, -1.43, 54.76], [-7.46, 2.89, 53.01], [-1.23, 0.73, 50.92], [-2.48, -1.43, 48.84], [-7.47, 2.89, 47.09], [-1.24, 0.73, 44.01], [-6.22, -3.59, 42.26], [-7.47, 2.89, 40.18], [-1.24, 0.73, 38.11], [-6.22, -3.59, 36.35], [-7.47, 2.89, 33.28], [-1.24, 0.73, 31.52], [-2.49, -1.43, 29.45], [-0.06, 7.22, 27.34], [-1.22, 0.77, 25.6], [-2.48, 2.89, 54.76], [-7.46, -1.43, 53.01], [-1.23, 5.05, 50.92], [-2.48, 2.89, 48.84], [-7.47, -1.43, 47.09], [-1.24, 5.05, 44.01], [-6.22, 0.73, 42.26], [-7.47, -1.43, 40.18], [-1.24, 5.05, 38.11], [-6.22, 0.73, 36.35], [-7.47, -1.43, 33.28], [-1.24, 5.05, 31.52], [-2.5, 2.89, 29.46], [-7.47, -1.42, 27.4], [-1.22, 5.03, 25.6], [-6.22, -3.59, 54.76], [-3.72, 5.05, 53.01], [-4.97, -1.43, 50.92], [-6.22, -3.58, 48.84], [-3.73, 5.05, 47.09], [-4.98, -1.43, 44.01], [-2.48, -1.43, 42.26], [-3.73, 5.05, 40.18], [-4.97, -1.43, 38.11], [-2.48, -1.43, 36.35], [-3.73, 5.05, 33.28], [-4.98, -1.43, 31.52], [-6.21, 5.04, 29.45], [-3.69, 5.1, 27.33], [-5.01, -1.43, 25.6], [-6.22, 0.73, 54.76], [-3.72, 0.73, 53.01], [-4.97, 2.89, 50.92], [-6.22, 0.73, 48.84], [-3.73, 0.73, 47.09], [-4.98, 2.89, 44.01], [-2.48, 2.89, 42.26], [-3.73, 0.73, 40.18], [-4.97, 2.89, 38.11], [-2.48, 2.89, 36.35], [-3.73, 0.73, 33.28], [-4.98, 2.89, 31.52], [-6.22, 0.74, 29.46], [-3.7, 0.67, 27.34], [-4.98, 2.89, 25.7]], "relaxed_positions_A": [[-4.99, 2.88, 6.68], [-3.22, 2.94, 6.81], [-5.92, 4.38, 6.82], [-0.83, 1.32, 6.82], [-2.49, 1.44, 7.7], [-2.49, 4.32, 8.06], [-1.73, 2.78, 9.05], [-4.03, 1.43, 9.06], [-1.72, 0.11, 9.05], [-4.99, 2.88, 9.91], [-2.49, 1.44, 10.47], [-5.74, 1.57, 11.3], [-3.47, 2.88, 11.3], [-5.74, 4.19, 11.3], [-2.49, 4.32, 12.13], [-4.99, 2.88, 12.72], [-4.23, 1.31, 13.54], [-4.01, 4.32, 13.54], [-1.74, 3.01, 13.54], [-2.49, 1.44, 14.37], [-2.49, 4.32, 14.95], [-3.25, 0.13, 15.78], [-0.98, 1.44, 15.78], [-3.25, 2.75, 15.78], [-4.99, 2.88, 16.6], [-2.49, 1.44, 17.19], [-4.22, 4.19, 18.01], [-6.5, 2.88, 18.01], [-4.23, 1.56, 18.01], [-2.49, 4.31, 18.84], [-4.99, 2.88, 19.42], [-3.25, 2.98, 20.24], [-5.95, 4.33, 20.24], [-0.77, 1.34, 20.27], [-2.5, 1.45, 21.25], [-2.51, 4.3, 21.6], [-1.77, 2.82, 22.52], [-4.05, 1.39, 22.48], [-1.66, 0.12, 22.48], [-4.99, 2.88, 22.88], [-0.0, 2.88, 6.68], [-5.71, -1.38, 6.81], [-0.94, 4.38, 6.82], [-3.32, 5.63, 6.82], [-4.99, 5.76, 7.7], [-4.99, 0.0, 8.06], [-4.22, -1.54, 9.05], [-6.53, -2.88, 9.06], [-4.21, 4.42, 9.05], [-0.0, 2.88, 9.91], [-4.99, -2.88, 10.47], [-0.76, 1.57, 11.3], [-5.97, -1.44, 11.3], [-0.76, 4.19, 11.3], [-4.99, 0.0, 12.13], [0.0, 2.88, 12.72], [-6.72, -3.01, 13.54], [-6.5, 0.0, 13.54], [-4.23, -1.31, 13.54], [-4.99, 5.76, 14.37], [-4.99, 0.0, 14.95], [-5.74, 4.45, 15.78], [-3.47, 5.76, 15.78], [-5.74, -1.57, 15.78], [0.0, 2.88, 16.6], [-4.99, 5.76, 17.19], [-6.72, -0.13, 18.01], [-1.51, 2.89, 18.01], [-6.73, -2.75, 18.01], [-4.99, 0.0, 18.84], [-7.48, -1.44, 19.39], [-5.76, -1.34, 20.27], [-0.94, 4.32, 20.27], [-3.27, 5.66, 20.26], [-4.99, 5.74, 21.25], [-4.99, 0.02, 21.6], [-4.26, -1.5, 22.48], [-6.54, -2.95, 22.52], [-4.16, 4.43, 22.48], [-7.48, -1.44, 22.57], [-2.49, 7.2, 6.68], [-0.73, 7.26, 6.81], [-3.43, 0.06, 6.82], [-5.82, 1.32, 6.82], [-0.0, 5.76, 7.7], [-0.0, 0.0, 8.06], [-6.71, 2.78, 9.05], [-1.54, 5.75, 9.06], [-6.7, 0.11, 9.05], [-2.49, -1.44, 9.91], [-0.0, 5.76, 10.47], [-3.25, 5.89, 11.3], [-0.98, 7.2, 11.3], [-3.25, -0.13, 11.3], [0.0, 8.64, 12.13], [-2.49, 7.2, 12.72], [-1.74, 5.63, 13.54], [-1.51, 0.0, 13.54], [-6.72, 3.01, 13.54], [0.0, 5.76, 14.37], [0.0, 8.64, 14.95], [-0.76, 4.45, 15.78], [-5.97, 1.44, 15.78], [-0.76, 7.07, 15.78], [-2.49, 7.2, 16.6], [0.0, 5.76, 17.19], [-1.73, -0.13, 18.01], [-4.01, -1.43, 18.01], [-1.74, 5.88, 18.01], [-7.47, 4.32, 18.84], [-2.49, -1.44, 19.39], [-0.77, 7.29, 20.26], [-3.44, 0.0, 20.26], [-5.76, 1.32, 20.24], [-7.46, 1.44, 21.25], [-7.46, 4.31, 21.6], [-6.74, 2.81, 22.48], [-1.56, 5.69, 22.48], [-6.64, 0.13, 22.52], [-2.49, -1.44, 22.52], [-2.47, -1.42, 54.75], [-7.46, 2.9, 53.0], [-1.23, 0.74, 50.9], [-2.48, -1.41, 48.83], [-7.46, 2.9, 47.08], [-1.23, 0.74, 44.0], [-6.22, -3.57, 42.24], [-7.46, 2.9, 40.17], [-1.23, 0.74, 38.09], [-6.22, -3.57, 36.34], [-7.46, 2.9, 33.27], [-1.23, 0.74, 31.51], [-2.48, -1.43, 29.4], [-0.05, 7.22, 27.33], [-1.24, 0.74, 25.58], [-2.47, 2.9, 54.75], [-7.46, -1.41, 53.0], [-1.23, 5.06, 50.9], [-2.48, 2.9, 48.83], [-7.46, -1.42, 47.08], [-1.23, 5.06, 44.0], [-6.22, 0.74, 42.24], [-7.46, -1.42, 40.17], [-1.23, 5.06, 38.09], [-6.22, 0.74, 36.34], [-7.46, -1.42, 33.27], [-1.23, 5.06, 31.51], [-2.49, 2.89, 29.44], [-7.47, -1.42, 27.38], [-1.23, 5.04, 25.58], [-6.21, -3.58, 54.75], [-3.72, 5.06, 53.0], [-4.97, -1.42, 50.9], [-6.21, -3.57, 48.83], [-3.72, 5.06, 47.08], [-4.97, -1.42, 44.0], [-2.48, -1.42, 42.24], [-3.72, 5.06, 40.17], [-4.97, -1.41, 38.09], [-2.48, -1.42, 36.34], [-3.72, 5.06, 33.27], [-4.97, -1.42, 31.51], [-6.22, 5.04, 29.44], [-3.69, 5.1, 27.33], [-4.99, -1.44, 25.58], [-6.21, 0.74, 54.75], [-3.72, 0.74, 53.0], [-4.97, 2.9, 50.9], [-6.21, 0.74, 48.83], [-3.72, 0.74, 47.08], [-4.97, 2.9, 44.0], [-2.48, 2.9, 42.24], [-3.72, 0.74, 40.17], [-4.97, 2.9, 38.09], [-2.48, 2.9, 36.34], [-3.72, 0.74, 33.27], [-4.97, 2.9, 31.51], [-6.22, 0.74, 29.44], [-3.7, 0.68, 27.33], [-4.98, 2.88, 25.65]], "largest_force_eV_per_A": 0.028}, "notes_on_the_results": {"warnings": ["Spin–orbit coupling may close or invert Bi₂Te₃'s gap, so its edges may be out by a few tenths of an eV.", "The comparison with measurements had no search of the whole zone, and took every spin–orbit shift from r²SCAN, so it doesn't test how the edges of Bi₂Te₃ are found here."]}, "run_times": ["structure search with the learned potential PET-MAD and D3 (180 atoms): 656 s on 16 vCPUs (AMD EPYC).", "r²SCAN+rVV10 potentials and edges of a bulk crystal in our DFT code, 2 runs (5 to 10 atoms): 5 to 7 s each on 16 vCPUs (AMD EPYC).", "HSE06 band edges of a bulk crystal in our DFT code, 2 runs (5 to 10 atoms): 7 to 10 s each on 16 vCPUs (AMD EPYC).", "r²SCAN+rVV10 relaxation of a slab in our DFT code, 3 runs (60 to 180 atoms): 36 to 795 s each on 16 vCPUs (AMD EPYC).", "r²SCAN+rVV10 single point of a slab in our DFT code (180 atoms): 405 s on 60 vCPUs (Intel Xeon).", "r²SCAN+rVV10 single point of a slab in our DFT code, 2 runs (60 to 120 atoms): 42 to 140 s each on 16 vCPUs (AMD EPYC).", "HSE06 band edges of Ga₂O₃, at listed points and over the zone, in our DFT code (10 atoms): 16 s on 16 vCPUs (Intel Xeon).", "HSE06 band edges of Bi₂Te₃, at listed points and over the zone, in our DFT code (5 atoms): 14 s on 16 vCPUs (AMD EPYC).", "HSE06 band edges of Bi₂Te₃ over the zone, without and with spin–orbit coupling, each started from r²SCAN, in our DFT code (5 atoms): 174 s on 16 vCPUs (Intel Xeon)."]}